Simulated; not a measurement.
{"property": "the binding of an adsorbed atom to a step, and its effect on the step's energy", "crystal": "fcc Cu", "terrace": "(111)", "step": "the A step (close-packed, with a square microfacet)", "guest": "I", "series": ["Adsorbed atoms at the A step (close-packed, with a square microfacet) on Cu(111), by the guest", "I adsorbed at steps, by the surface and its step"], "method": "Plane-wave PAW DFT in VASP 6.6.1, in r²SCAN+rVV10, PBEsol and RPBE, with the datasets Cu and I (made for PBE), a cutoff of 400 eV and 0.3 eV of first-order Methfessel–Paxton smearing, from which the energies are extrapolated to none. In rVV10, b is 11.95. PBEsol relaxed the atoms, keeping their symmetry, until no force passed 0.020 eV/Å, with rough real-space projectors and 8 k-points in the whole zone. Each method's energy is a single point on that structure, stretched to the method's own bulk lattice, on 21 k-points in PBEsol and as dense a mesh in the others. The runs have no spin. There is no spin–orbit, zero-point or thermal term. No reconstruction was tried, though some real faces and edges have one. The slab is a (557) vicinal face of 84 atoms, about 5 layers thick with its lowest 42 atoms held, whose terraces are 12.4 Å wide. It has one guest in each 7.6 Å along the steps. All sites share that cell and k-mesh, and the single points have a dipole correction.", "definitions": "The guest was relaxed from 4 hollow, bridge and top sites in the terrace's middle, and from 6 at the step: the hollows beside its edge or its foot, which is the lower terrace's first bare row, and the edge's bridges and tops. Of those starts, 1 was stopped after at most 15 steps, while still moving and over 0.5 eV above the lowest at the same place. Starts that ended alike are listed once, and one that slid to a repeat of a terrace's site nearer to a step is left out, though it can lie lower. Up to three sites at each place, within 0.15 eV of its lowest, then had each method's single point. No vibrations were calculated, so some sites may be saddles. Sites under the surface, at kinks or in place of a host's atom weren't tried, and may lie lower. The binding is the lowest energy in the terrace's middle less the lowest at the step, so a positive one means that the guest gathers at steps. The ratio of occupancies is the Boltzmann factor of that alone, for dilute guests in equilibrium. The change in the step's energy is for moving one guest from the terraces to each 7.6 Å of step. Distances are PBEsol's, with the edge and the terrace's plane taken at the unrelaxed sites, and neighbours' coordinates are along the step, across it towards the lower terrace, and up from the terrace. A change in the work function is from the clean slab's, is converged only to about 0.04 eV, and is left out where a run's density hadn't settled enough for that.", "known_errors": "This method missed our check against 30 observations of whether a guest gathers at steps, which asked it to beat always guessing steps. The sign of r²SCAN+rVV10's binding was right in 27 of the 29 that it was run on, and PBEsol's and RPBE's in 28 of 30, exactly as many as by that guess. Every wrong sign was that of a binding within about 0.06 eV of zero, and r²SCAN+rVV10's for Fe in Pt compared unlike magnetic states. The test is weak: only two of the observed guests stay on terraces, several were seen as rows and not as single atoms, and it doesn't test the binding's size. Those counts are for our usual k-mesh. On a denser one, r²SCAN+rVV10's binding of S on Cu(100) goes from just under zero to 0.02 eV, which makes that sign wrong too. The cell's size is the largest numerical error that we found. In PBEsol tests of guests on Cu, Mo and Ru, terraces about 1.5 times as wide moved the binding by 0.01 to 0.12 eV, which is 5 to 40% of those over 0.1 eV. From five to seven layers, that of Cu in Mo ranged from 0.30 to 0.35 eV. From five to eight, that of In in Cu fell from 0.13 to 0.09 eV, though on a denser k-mesh only from 0.11 to 0.10. Denser meshes moved four guests' bindings by at most 0.02 eV (17%), but that of S on a thinner slab of Cu(100) from 0.03 to 0.06 eV. For 40 guests on Cu and Ag that we chose for their sensitivity to the mesh, one 1.4 times as dense each way as our usual one moved the bindings by a median of 0.03 eV and by at most 0.05 eV, and those over 0.1 eV by 4 to 30%. On Al, a mesh 1.7 times as dense each way as our usual one moved them by up to 0.05 eV, which took that of Ag from 0.25 to 0.20 eV (20%). Relaxing in each method moved those of In and O on Cu, which have no spin, by under 0.01 eV (5%). In r²SCAN+rVV10 it lowered that of Mo in Cu, whose moment differs between methods, by 0.03 eV (19%). Randomly moved starts found no lower site in four cases.", "binding_to_the_step_eV": {"r²SCAN+rVV10": 0.22, "PBEsol": 0.23, "RPBE": 0.25}, "lowest_at_the_step": {"r²SCAN+rVV10": "site 4", "PBEsol": "site 4", "RPBE": "site 4"}, "check_of_the_k_mesh": "On the relaxations' mesh, which is about 1.5 times as coarse each way, PBEsol's binding changes by +10 meV (4%), and its energies relative to the terrace by up to 32 meV.", "log10_of_the_ratio_of_the_best_step_site's_occupancy_to_the_best_terrace_site's": {"25 °C": {"r²SCAN+rVV10": 3.7, "PBEsol": 3.9, "RPBE": 4.2}, "200 °C": {"r²SCAN+rVV10": 2.3, "PBEsol": 2.4, "RPBE": 2.6}, "400 °C": {"r²SCAN+rVV10": 1.6, "PBEsol": 1.7, "RPBE": 1.9}}, "change_in_the_step's_energy_at_this_coverage_meV_per_ang": {"r²SCAN+rVV10": -29, "PBEsol": -30, "RPBE": -32}, "clean_step_energy_from_thicker_slabs_meV_per_ang": {"r²SCAN+rVV10": 132, "PBEsol": 125, "RPBE": 91}, "sites": [{"site": 1, "place": "on the terrace, in an fcc hollow", "nearest_atoms": "3 Cu of the terrace at 2.62 Å", "above_the_terrace's_plane_ang": 2.15, "energy_relative_to_the_lowest_on_the_terrace_eV": {"r²SCAN+rVV10": 0.0, "PBEsol": 0.0, "RPBE": 0.0}, "neighbours_from_the_guest_ang": ["Cu 0.00 1.48 -2.16", "Cu -1.30 -0.76 -2.15", "Cu 1.30 -0.76 -2.15"]}, {"site": 2, "place": "on the terrace, in an hcp hollow", "nearest_atoms": "3 Cu of the terrace at 2.61 to 2.63 Å", "above_the_terrace's_plane_ang": 2.15, "energy_relative_to_the_lowest_on_the_terrace_eV": {"r²SCAN+rVV10": 0.01, "PBEsol": 0.0, "RPBE": 0.01}}, {"site": 3, "place": "on the terrace, in an hcp hollow", "nearest_atoms": "3 Cu of the terrace at 2.63 to 2.64 Å", "above_the_terrace's_plane_ang": 2.17, "energy_relative_to_the_lowest_on_the_terrace_eV": {"r²SCAN+rVV10": 0.03, "PBEsol": 0.04, "RPBE": 0.03}}, {"site": 4, "place": "at the step, in an hcp hollow", "nearest_atoms": "2 Cu of the edge at 2.56 Å and 1 Cu of the terrace at 2.74 Å", "beyond_the_edge_ang": -0.47, "above_the_edge_ang": 2.07, "energy_relative_to_the_lowest_on_the_terrace_eV": {"r²SCAN+rVV10": -0.22, "PBEsol": -0.23, "RPBE": -0.25}, "change_in_the_work_function_eV": {"PBEsol": -0.08}, "neighbours_from_the_guest_ang": ["Cu -1.31 0.40 -2.16", "Cu 1.31 0.40 -2.16", "Cu 0.00 -1.79 -2.08"]}, {"site": 5, "place": "at the step", "nearest_atoms": "2 Cu of the edge at 2.63 Å, 2 Cu of the foot at 2.89 Å and 1 Cu of the terrace at 2.92 Å", "beyond_the_edge_ang": 2.15, "above_the_edge_ang": 0.44, "energy_relative_to_the_lowest_on_the_terrace_eV": {"PBEsol": -0.14}, "change_in_the_work_function_eV": {"PBEsol": -0.14}}, {"site": 6, "place": "at the step, in an fcc hollow", "nearest_atoms": "1 Cu of the edge at 2.56 Å and 2 Cu of the terrace at 2.68 Å", "beyond_the_edge_ang": -1.25, "above_the_edge_ang": 2.12}, {"site": 7, "place": "at the step", "nearest_atoms": "1 Cu of the foot at 2.66 Å, 1 Cu of the edge at 2.73 Å and 2 Cu of the terrace at 2.79 Å", "beyond_the_edge_ang": 2.69, "above_the_edge_ang": 0.25, "energy_above_this_place's_lowest_in_the_relaxations_eV": {"PBEsol": 0.23}}], "clean_slab_in_PBEsol": {"work_function_eV": 4.79, "atom_of_the_terrace": {"neighbours_within_3.0_ang": 9, "filled_d_states'_centre_relative_to_the_Fermi_level_eV": -2.6}, "atom_of_the_foot": {"neighbours_within_3.0_ang": 10, "filled_d_states'_centre_relative_to_the_Fermi_level_eV": -2.67}, "atom_of_the_edge": {"neighbours_within_3.0_ang": 7, "filled_d_states'_centre_relative_to_the_Fermi_level_eV": -2.42}}, "bulk_lattices_ang": {"r²SCAN+rVV10": {"a": 3.571}, "PBEsol": {"a": 3.57}, "RPBE": {"a": 3.677}}, "run_times": ["r²SCAN+rVV10 fit of a bulk lattice, in VASP (1 atoms): 269 s on 16 vCPUs (AMD EPYC).", "PBEsol fit of a bulk lattice, in VASP (1 atoms): 50 s on 16 vCPUs (AMD EPYC).", "RPBE fit of a bulk lattice, in VASP (1 atoms): 55 s on 16 vCPUs (AMD EPYC).", "PBEsol relaxation of a slab, in VASP (28 atoms): 550 s on 16 vCPUs (AMD EPYC).", "PBEsol relaxation of a slab, in VASP, 9 runs (85 atoms): 764 to 4,636 s each on 32 vCPUs (AMD EPYC, Intel Xeon).", "PBEsol relaxation of a slab, in VASP, which ended unfinished, 4 runs (85 atoms): 1,541 to 2,221 s each on 32 vCPUs (AMD EPYC, Intel Xeon).", "PBEsol single point of a slab, in VASP, 8 runs (84 to 85 atoms): 608 to 1,115 s each on 32 vCPUs (AMD EPYC, Intel Xeon).", "r²SCAN+rVV10 single point of a slab, in VASP, 6 runs (85 atoms): 1,000 to 1,594 s each on 32 vCPUs (AMD EPYC, Intel Xeon).", "RPBE single point of a slab, in VASP, 6 runs (85 atoms): 1,103 to 1,733 s each on 32 vCPUs (AMD EPYC, Intel Xeon)."]}